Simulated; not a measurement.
{"material": "I4₁/amd TiO₂(112) on Cmce Ta₃I₇(001)", "family": "junctions of semiconductors and insulators", "design": {"substrate": "Ta3I7", "film": "TiO2 I4_1/amd", "fit": 1}, "method": "One abrupt interface between two stoichiometric slabs in vacuum, at 0 K, with the film strained to the substrate. Indices are on the axes of each space group's standard setting. Each crystal was relaxed beforehand in r²SCAN+rVV10 in VASP. The learned potential PET-MAD ranked its faces and endings, and with D3 chose the arrangement, and but for magnetic metals and some other magnets set the film's thinning and inner displacements and each slab's far face, which DFT holds as they are. r²SCAN+rVV10 in our DFT code (PAW, 480 eV, dipole correction) relaxed up to 6 Å on each side of the interface, and the same atoms of each slab alone, for up to three pairs of endings. The values are those of the pair with the highest work of separation less the cost of its two cuts, which is the potential's less what the bare slabs gain in DFT. Band edges are those of the unstrained bulk crystals in HSE06, plus any spin–orbit shift from r²SCAN in VASP, lined up by the atoms' potentials in each slab's middle, and followed to the interface along any field there.", "check_against_measurements": {"summary": "The valence offsets were compared with published measurements on 103 pairs, whatever face was measured, and the conduction offsets on 40, many of them derived from measured gaps. They were 0.91 and 0.93 eV off (root mean square). Half of the valence offsets were within 0.38 eV, but 19 missed by over 1 eV, and the worst by 3.9 eV. Sorted afterwards, those with a face that is said to be made neutral by a partly filled plane, or with a warning of a field, did no better than predicting no change, and those with a gap of over 6 eV were about 1.2 eV off. The work and the dipole are unchecked. About a fifth of the library was added after this comparison: most of its magnets, ordered alloys and semimetals, every crystal of over 24 atoms, and those with Pr, Nd or a noble gas.", "properties": {"valence offset": {"bar": "missed, with a mean error in a change of 0.92 eV, against a bar of 0.35 and 1.76 for predicting no change", "least_change_taken_as_resolved": "0.95 eV"}, "conduction offset": {"bar": "missed, with a mean error in a change of 0.70 eV, against a bar of 0.35 and 1.42 for predicting no change", "least_change_taken_as_resolved": "0.95 eV"}}}, "known_limit": "Our DFT code often warns that a k-mesh, which is shifted off Γ, lacks the crystal's symmetry. For 107 bulk crystals with that warning, the HSE06 gaps were within 0.1 eV of VASP's. Its effect on the slabs is untested.", "warnings": ["Only those faces of Ta₃I₇ that have small cells were tried, so it may have one of lower energy.", "Nothing tests how far the two crystals would react in time, or whether this interface could be grown. Other faces, endings or oxygen contents can give very different values."], "caution": "Some of these results are doubtful; see the notes after them.", "substrate": {"formula": "Ta3I7", "space_group": "Cmce", "lattice_lengths_A": [15.132, 14.595, 12.597], "face": "(001)", "cells_in_the_ending": 1, "outer_planes_before_relaxing": "I₂, I₂ at 0.3 Å, Ta₂ at 2.0 Å, Ta at 2.4 Å (the cut goes through a plane of I₅, and leaves it partly filled, with I₂)", "on_the_relaxed_bare_face": "each element's outermost atom lies at a depth of 0.0 Å for I and 2.0 Å for Ta", "hse06_gap_eV": 1.24, "r2scan_rvv10_gap_without_spin_orbit_coupling_eV": 0.93, "spin_orbit_coupling_included": true, "bare_ionisation_energy_eV": 5.57, "bare_electron_affinity_eV": 4.32}, "film": {"formula": "TiO2", "space_group": "I4_1/amd", "lattice_lengths_A": [3.785, 3.785, 9.516], "face": "(112)", "cells_in_the_ending": 1, "outer_planes_before_relaxing": "O₂, Ti₂ at 1.0 Å, O₂ at 1.9 Å, O₂ at 2.3 Å", "on_the_relaxed_bare_face": "each element's outermost atom lies at a depth of 0.0 Å for O and 1.0 Å for Ti", "note": "The lattice lengths are the unstrained crystal's, and the bare levels the strained film's.", "hse06_gap_eV": 3.59, "r2scan_rvv10_gap_without_spin_orbit_coupling_eV": 2.48, "spin_orbit_coupling_included": false, "bare_ionisation_energy_eV": 8.72, "bare_electron_affinity_eV": 5.13}, "fit": "4 cells of TiO₂(112) on 1 of Ta₃I₇(001), with [11-1] along [1-10], in 110.4 Å² and 272 atoms; the film is strained by −0.8% and −4.8% in the plane and +3.1% along its normal", "values": {"valence_offset_eV": -2.8, "conduction_offset_eV": -0.45, "work_of_separation_J_per_m2": 0.16, "shortest_distance_across_A": 2.98, "interface_dipole_eV": 0.35, "alignment": "staggered (type II), with the lower conduction edge in TiO₂ and the higher valence edge in Ta₃I₇"}, "standard_errors": {}, "definitions": {"valence_offset_eV": "The film's valence edge less the substrate's.", "conduction_offset_eV": "The film's conduction edge less the substrate's.", "work_of_separation_J_per_m2": "The energy to part the interface into two relaxed slabs, with the film still strained.", "shortest_distance_across_A": "The shortest distance between an atom of the substrate and one of the film.", "interface_dipole_eV": "How far joining raises the film's levels against the substrate's, from where a common vacuum level puts them."}, "search": ["the learned potential PET-MAD, with D3's dispersion, relaxed 32 placings, and has a work of separation of 0.15 J/m² for this one", "Ta₃I₇ ends, before relaxing and in one cell of its face, in I₂, I₂ at 0.3 Å, Ta₂ at 2.0 Å, Ta at 2.4 Å (the cut goes through a plane of I₅, and leaves it partly filled, with I₂)", "TiO₂ ends, before relaxing and in one cell of its face, in O₂, Ti₂ at 1.0 Å, O₂ at 1.9 Å, O₂ at 2.3 Å"], "other_endings": [], "bonding": "shortest distance across 2.98 Å (O–I, the film's atom first); contacts within 1.17 times their covalent radii and 0.7 Å of both atoms' shortest: none", "structure": {"cell_A": [[10.512, 0.0, 0.0], [0.38, 10.505, 0.0], [0.0, 0.0, 60.48]], "symbols": "I I I I Ta Ta Ta I I I I I I Ta Ta Ta I I I I I I I I Ta Ta Ta I I I I I I Ta Ta Ta I I I I I I I I Ta Ta Ta I I I I I I Ta Ta Ta I I I I I I I I Ta Ta Ta I I I I I I Ta Ta Ta I I I I O O Ti Ti O O O O Ti Ti O O O O Ti Ti O O O O Ti Ti O O O O Ti Ti O O O O Ti Ti O O O O Ti Ti O O O O Ti Ti O O O O Ti Ti O O O O Ti Ti O O O O Ti Ti O O O O Ti Ti O O O O Ti Ti O O O O Ti Ti O O O O Ti Ti O O O O Ti Ti O O O O Ti Ti O O O O Ti Ti O O O O Ti Ti O O O O Ti Ti O O O O Ti Ti O O O O Ti Ti O O O O Ti Ti O O O O Ti Ti O O O O Ti Ti O O O O Ti Ti O O O O Ti Ti O O O O Ti Ti O O O O Ti Ti O O O O Ti Ti O O O O Ti Ti O O O O Ti Ti O O", "substrate_atoms": 80, "positions_from_the_learned_potential_A": [[1.86, 9.15, 6.89], [9.62, 6.6, 7.08], [0.45, 2.34, 7.22], [8.55, 10.26, 7.22], [10.33, 8.82, 8.88], [1.57, 0.48, 8.98], [9.44, 1.11, 9.32], [1.39, 6.82, 10.07], [4.07, 9.45, 9.99], [8.09, 7.81, 10.24], [2.85, 2.67, 10.18], [9.53, 3.7, 10.43], [6.85, 1.13, 10.45], [1.44, 9.4, 11.16], [0.56, 1.66, 11.58], [9.22, 9.99, 11.57], [4.08, 6.67, 13.2], [10.53, 8.2, 13.27], [2.31, 0.28, 13.27], [1.29, 4.11, 13.4], [6.74, 9.36, 13.4], [5.09, 2.95, 13.52], [7.76, 5.53, 13.52], [9.14, 1.42, 13.6], [6.01, 6.9, 15.22], [3.78, 4.75, 15.22], [6.51, 4.15, 15.63], [4.47, 8.95, 16.37], [1.78, 6.36, 16.37], [8.25, 7.95, 16.55], [2.65, 2.55, 16.55], [6.42, 1.55, 16.72], [9.11, 4.14, 16.72], [4.38, 6.36, 17.46], [4.88, 3.61, 17.87], [7.11, 5.76, 17.87], [1.75, 9.08, 19.49], [5.81, 7.55, 19.57], [3.13, 4.98, 19.57], [9.6, 6.4, 19.7], [4.15, 1.14, 19.7], [0.36, 2.3, 19.82], [8.58, 10.23, 19.82], [6.82, 3.83, 19.9], [10.33, 8.86, 21.52], [1.66, 0.51, 21.52], [9.45, 1.1, 21.93], [1.36, 6.81, 22.67], [4.04, 9.39, 22.67], [8.09, 7.8, 22.84], [2.8, 2.7, 22.84], [9.53, 3.7, 23.02], [6.85, 1.11, 23.02], [1.44, 9.4, 23.76], [0.57, 1.64, 24.17], [9.23, 10.0, 24.17], [4.08, 6.67, 25.79], [10.53, 8.2, 25.87], [2.31, 0.28, 25.87], [1.29, 4.11, 25.99], [6.74, 9.36, 25.99], [5.09, 2.95, 26.12], [7.76, 5.53, 26.12], [9.14, 1.42, 26.19], [6.01, 6.93, 27.8], [3.78, 4.73, 27.84], [6.51, 4.16, 28.22], [4.46, 8.96, 28.95], [1.79, 6.37, 28.97], [8.31, 7.98, 29.18], [2.68, 2.54, 29.21], [6.48, 1.58, 29.33], [9.15, 4.23, 29.36], [4.38, 6.37, 30.06], [4.92, 3.58, 30.55], [7.05, 5.78, 30.37], [5.9, 7.6, 32.12], [3.17, 5.0, 32.19], [4.35, 1.33, 32.42], [7.03, 3.96, 32.42], [1.8, 10.48, 53.59], [4.08, 1.15, 53.59], [5.2, 0.04, 52.55], [2.57, 1.1, 52.62], [0.78, 1.19, 51.5], [3.73, 10.44, 51.54], [3.01, 7.86, 51.34], [5.7, 9.02, 51.31], [1.44, 7.76, 50.2], [4.07, 9.08, 50.28], [2.4, 9.03, 49.2], [4.97, 7.78, 49.24], [4.47, 10.4, 48.88], [1.53, 1.17, 48.83], [2.84, 10.29, 47.82], [5.08, 1.24, 47.87], [3.44, 1.12, 46.81], [6.38, 10.4, 46.85], [5.64, 7.79, 46.48], [3.08, 9.01, 46.44], [4.01, 7.67, 45.42], [1.37, 9.12, 45.46], [4.99, 9.0, 44.4], [2.3, 7.78, 44.44], [1.75, 10.42, 44.08], [4.06, 1.14, 44.03], [5.37, 10.29, 43.01], [2.35, 1.24, 43.06], [5.97, 1.12, 41.99], [3.65, 10.4, 42.04], [2.91, 7.79, 41.67], [5.61, 9.01, 41.62], [1.28, 7.67, 40.6], [3.9, 9.12, 40.65], [2.27, 9.02, 39.6], [4.83, 7.73, 39.65], [4.34, 10.37, 39.26], [1.4, 1.13, 39.22], [2.68, 10.33, 38.18], [4.91, 1.16, 38.27], [3.35, 1.03, 37.09], [6.3, 10.42, 37.15], [5.57, 7.75, 36.99], [2.99, 8.93, 36.96], [3.78, 7.79, 35.86], [1.15, 8.87, 35.91], [4.93, 8.92, 34.89], [2.28, 7.77, 34.87], [7.06, 10.48, 53.59], [9.34, 1.15, 53.59], [10.46, 0.04, 52.55], [7.83, 1.1, 52.62], [6.04, 1.19, 51.5], [8.98, 10.44, 51.54], [8.27, 7.86, 51.34], [0.45, 9.02, 51.31], [6.69, 7.76, 50.2], [9.32, 9.08, 50.28], [7.66, 9.03, 49.2], [10.22, 7.78, 49.24], [9.72, 10.4, 48.88], [6.78, 1.17, 48.83], [8.1, 10.29, 47.82], [10.33, 1.24, 47.87], [8.7, 1.12, 46.81], [1.13, 10.4, 46.85], [0.39, 7.79, 46.48], [8.34, 9.01, 46.44], [9.27, 7.67, 45.42], [6.63, 9.12, 45.46], [10.25, 9.0, 44.4], [7.55, 7.78, 44.44], [7.0, 10.42, 44.08], [9.32, 1.14, 44.03], [10.62, 10.29, 43.01], [7.6, 1.24, 43.06], [0.71, 1.12, 41.99], [8.91, 10.4, 42.04], [8.17, 7.79, 41.67], [0.35, 9.01, 41.62], [6.54, 7.67, 40.6], [9.15, 9.12, 40.65], [7.52, 9.03, 39.61], [10.08, 7.73, 39.64], [9.6, 10.38, 39.27], [6.65, 1.15, 39.21], [7.93, 10.34, 38.21], [10.19, 1.15, 38.28], [8.62, 1.03, 37.14], [1.05, 10.41, 37.14], [0.31, 7.74, 36.98], [8.25, 8.96, 36.96], [9.03, 7.81, 35.87], [6.4, 8.9, 35.94], [10.18, 8.92, 34.88], [7.52, 7.8, 34.88], [1.61, 5.23, 53.59], [4.27, 6.4, 53.59], [5.39, 5.29, 52.55], [2.76, 6.35, 52.62], [0.97, 6.44, 51.5], [3.54, 5.19, 51.54], [2.82, 2.61, 51.34], [5.51, 3.77, 51.31], [1.25, 2.51, 50.2], [3.88, 3.83, 50.28], [2.21, 3.78, 49.2], [4.78, 2.53, 49.24], [4.28, 5.14, 48.88], [1.72, 6.43, 48.83], [2.65, 5.04, 47.82], [5.27, 6.5, 47.87], [3.63, 6.37, 46.81], [6.19, 5.15, 46.85], [5.45, 2.54, 46.48], [2.89, 3.76, 46.44], [3.82, 2.41, 45.42], [1.18, 3.87, 45.46], [4.8, 3.74, 44.4], [2.11, 2.52, 44.44], [1.56, 5.17, 44.08], [4.25, 6.39, 44.03], [5.18, 5.04, 43.01], [2.54, 6.5, 43.06], [6.16, 6.37, 41.99], [3.46, 5.15, 42.04], [2.72, 2.54, 41.67], [5.42, 3.76, 41.62], [1.09, 2.41, 40.6], [3.71, 3.87, 40.65], [2.08, 3.77, 39.6], [4.63, 2.47, 39.65], [4.15, 5.12, 39.26], [1.59, 6.38, 39.21], [2.5, 5.05, 38.18], [5.11, 6.41, 38.28], [3.56, 6.27, 37.1], [6.12, 5.17, 37.17], [5.34, 2.5, 37.0], [2.78, 3.66, 36.96], [3.58, 2.55, 35.79], [0.93, 3.64, 35.92], [4.72, 3.77, 34.95], [2.06, 2.61, 34.83], [6.87, 5.23, 53.59], [9.53, 6.4, 53.59], [10.65, 5.29, 52.55], [8.02, 6.35, 52.62], [6.23, 6.44, 51.5], [8.79, 5.19, 51.54], [8.08, 2.61, 51.34], [0.26, 3.77, 51.31], [6.5, 2.51, 50.2], [9.13, 3.83, 50.28], [7.47, 3.78, 49.2], [10.03, 2.53, 49.24], [9.53, 5.14, 48.88], [6.97, 6.43, 48.83], [7.91, 5.04, 47.82], [10.52, 6.5, 47.87], [8.89, 6.37, 46.81], [0.94, 5.15, 46.85], [0.2, 2.54, 46.48], [8.15, 3.76, 46.44], [9.08, 2.41, 45.42], [6.44, 3.87, 45.46], [10.06, 3.74, 44.4], [7.36, 2.52, 44.44], [6.81, 5.17, 44.08], [9.51, 6.39, 44.03], [10.43, 5.04, 43.01], [7.79, 6.5, 43.06], [0.9, 6.37, 41.99], [8.72, 5.15, 42.04], [7.98, 2.54, 41.67], [0.16, 3.76, 41.62], [6.35, 2.41, 40.6], [8.96, 3.87, 40.65], [7.34, 3.78, 39.61], [9.9, 2.48, 39.64], [9.42, 5.13, 39.26], [6.85, 6.4, 39.23], [7.76, 5.1, 38.21], [10.39, 6.41, 38.28], [8.81, 6.29, 37.12], [0.86, 5.17, 37.13], [0.12, 2.48, 36.98], [8.06, 3.71, 36.97], [8.83, 2.54, 35.89], [6.21, 3.63, 35.97], [9.95, 3.66, 34.89], [7.3, 2.45, 34.96]], "relaxed_positions_A": [[1.86, 9.15, 6.89], [9.62, 6.6, 7.08], [0.45, 2.34, 7.22], [8.55, 10.26, 7.22], [10.33, 8.82, 8.88], [1.57, 0.48, 8.98], [9.44, 1.11, 9.32], [1.39, 6.82, 10.07], [4.07, 9.45, 9.99], [8.09, 7.81, 10.24], [2.85, 2.67, 10.18], [9.53, 3.7, 10.43], [6.85, 1.13, 10.45], [1.44, 9.4, 11.16], [0.56, 1.66, 11.58], [9.22, 9.99, 11.57], [4.08, 6.67, 13.2], [10.53, 8.2, 13.27], [2.31, 0.28, 13.27], [1.29, 4.11, 13.4], [6.74, 9.36, 13.4], [5.09, 2.95, 13.52], [7.76, 5.53, 13.52], [9.14, 1.42, 13.6], [6.01, 6.9, 15.22], [3.78, 4.75, 15.22], [6.51, 4.15, 15.63], [4.47, 8.95, 16.37], [1.78, 6.36, 16.37], [8.25, 7.95, 16.55], [2.65, 2.55, 16.55], [6.42, 1.55, 16.72], [9.11, 4.14, 16.72], [4.38, 6.36, 17.46], [4.88, 3.61, 17.87], [7.11, 5.76, 17.87], [1.75, 9.08, 19.49], [5.81, 7.55, 19.57], [3.13, 4.98, 19.57], [9.6, 6.4, 19.7], [4.15, 1.14, 19.7], [0.36, 2.3, 19.82], [8.58, 10.23, 19.82], [6.82, 3.83, 19.9], [10.33, 8.86, 21.52], [1.66, 0.51, 21.52], [9.45, 1.1, 21.93], [1.36, 6.81, 22.67], [4.04, 9.39, 22.67], [8.09, 7.8, 22.84], [2.8, 2.7, 22.84], [9.53, 3.7, 23.02], [6.85, 1.11, 23.02], [1.44, 9.4, 23.76], [0.57, 1.64, 24.17], [9.23, 10.0, 24.17], [4.08, 6.67, 25.79], [10.53, 8.2, 25.87], [2.31, 0.28, 25.87], [1.29, 4.11, 25.99], [6.74, 9.36, 25.99], [5.09, 2.95, 26.12], [7.76, 5.53, 26.12], [9.14, 1.42, 26.19], [6.0, 6.9, 27.81], [3.8, 4.75, 27.85], [6.54, 4.12, 28.19], [4.47, 8.99, 28.94], [1.78, 6.38, 28.96], [8.29, 7.99, 29.18], [2.7, 2.57, 29.23], [6.47, 1.59, 29.37], [9.15, 4.23, 29.34], [4.35, 6.42, 30.08], [4.94, 3.66, 30.52], [7.03, 5.8, 30.34], [5.89, 7.63, 32.11], [3.16, 5.04, 32.21], [4.35, 1.37, 32.48], [7.03, 4.01, 32.42], [1.81, 10.49, 53.59], [4.09, 1.15, 53.59], [5.21, 0.05, 52.55], [2.59, 1.11, 52.62], [0.79, 1.2, 51.5], [3.74, 10.45, 51.54], [3.02, 7.86, 51.34], [5.72, 9.03, 51.31], [1.45, 7.77, 50.19], [4.08, 9.08, 50.27], [2.42, 9.04, 49.2], [4.98, 7.79, 49.24], [4.48, 10.4, 48.87], [1.54, 1.18, 48.83], [2.85, 10.3, 47.82], [5.09, 1.25, 47.87], [3.46, 1.12, 46.8], [6.4, 10.41, 46.85], [5.66, 7.8, 46.48], [3.1, 9.02, 46.44], [4.02, 7.67, 45.42], [1.38, 9.13, 45.46], [5.0, 9.0, 44.4], [2.31, 7.78, 44.44], [1.76, 10.42, 44.08], [4.08, 1.14, 44.03], [5.38, 10.3, 43.01], [2.36, 1.25, 43.06], [5.98, 1.12, 41.99], [3.67, 10.41, 42.04], [2.93, 7.8, 41.67], [5.62, 9.02, 41.62], [1.29, 7.67, 40.6], [3.91, 9.13, 40.65], [2.27, 9.02, 39.6], [4.83, 7.74, 39.64], [4.34, 10.38, 39.26], [1.4, 1.13, 39.22], [2.68, 10.33, 38.17], [4.9, 1.17, 38.26], [3.35, 1.03, 37.08], [6.3, 10.43, 37.15], [5.58, 7.75, 36.99], [3.0, 8.92, 36.96], [3.77, 7.78, 35.85], [1.15, 8.88, 35.9], [4.92, 8.92, 34.89], [2.27, 7.77, 34.87], [7.07, 10.49, 53.59], [9.35, 1.15, 53.59], [10.47, 0.05, 52.55], [7.84, 1.11, 52.62], [6.05, 1.2, 51.5], [9.0, 10.45, 51.54], [8.28, 7.86, 51.34], [0.46, 9.03, 51.31], [6.71, 7.77, 50.19], [9.33, 9.08, 50.27], [7.67, 9.04, 49.2], [10.24, 7.79, 49.24], [9.74, 10.4, 48.87], [6.8, 1.18, 48.83], [8.11, 10.3, 47.82], [10.35, 1.25, 47.87], [8.71, 1.12, 46.8], [1.14, 10.41, 46.85], [0.4, 7.8, 46.48], [8.35, 9.02, 46.44], [9.28, 7.67, 45.42], [6.64, 9.13, 45.46], [10.26, 9.0, 44.4], [7.56, 7.78, 44.44], [7.01, 10.42, 44.08], [9.33, 1.14, 44.03], [10.64, 10.3, 43.01], [7.62, 1.25, 43.06], [0.73, 1.12, 41.99], [8.92, 10.41, 42.04], [8.18, 7.8, 41.67], [0.37, 9.02, 41.62], [6.55, 7.67, 40.6], [9.17, 9.13, 40.65], [7.53, 9.03, 39.61], [10.09, 7.74, 39.64], [9.6, 10.38, 39.27], [6.64, 1.15, 39.22], [7.92, 10.34, 38.21], [10.19, 1.16, 38.28], [8.62, 1.03, 37.13], [1.05, 10.41, 37.13], [0.32, 7.74, 36.98], [8.26, 8.95, 36.97], [9.03, 7.81, 35.87], [6.39, 8.9, 35.93], [10.18, 8.92, 34.88], [7.52, 7.8, 34.89], [1.62, 5.24, 53.59], [4.28, 6.4, 53.59], [5.4, 5.3, 52.55], [2.78, 6.36, 52.62], [0.98, 6.45, 51.5], [3.55, 5.19, 51.54], [2.83, 2.61, 51.34], [5.53, 3.77, 51.31], [1.26, 2.51, 50.19], [3.89, 3.83, 50.27], [2.23, 3.79, 49.2], [4.79, 2.53, 49.24], [4.29, 5.15, 48.87], [1.73, 6.43, 48.83], [2.66, 5.05, 47.82], [5.28, 6.5, 47.87], [3.65, 6.38, 46.8], [6.21, 5.16, 46.85], [5.47, 2.55, 46.48], [2.91, 3.77, 46.44], [3.83, 2.42, 45.42], [1.19, 3.88, 45.46], [4.81, 3.75, 44.4], [2.12, 2.53, 44.44], [1.57, 5.17, 44.08], [4.27, 6.39, 44.03], [5.19, 5.05, 43.01], [2.55, 6.5, 43.06], [6.17, 6.38, 41.99], [3.48, 5.16, 42.04], [2.74, 2.55, 41.67], [5.43, 3.77, 41.62], [1.1, 2.42, 40.6], [3.72, 3.88, 40.65], [2.08, 3.77, 39.6], [4.64, 2.48, 39.64], [4.15, 5.13, 39.26], [1.59, 6.38, 39.22], [2.49, 5.04, 38.17], [5.11, 6.42, 38.28], [3.56, 6.26, 37.1], [6.12, 5.17, 37.17], [5.36, 2.5, 36.98], [2.79, 3.64, 36.97], [3.58, 2.56, 35.77], [0.93, 3.65, 35.91], [4.71, 3.8, 34.96], [2.05, 2.64, 34.83], [6.88, 5.24, 53.59], [9.54, 6.4, 53.59], [10.66, 5.3, 52.55], [8.03, 6.36, 52.62], [6.24, 6.45, 51.5], [8.81, 5.19, 51.54], [8.09, 2.61, 51.34], [0.27, 3.77, 51.31], [6.52, 2.51, 50.19], [9.14, 3.83, 50.27], [7.48, 3.79, 49.2], [10.05, 2.53, 49.24], [9.55, 5.15, 48.87], [6.99, 6.43, 48.83], [7.92, 5.05, 47.82], [10.54, 6.5, 47.87], [8.9, 6.38, 46.8], [0.95, 5.16, 46.85], [0.21, 2.55, 46.48], [8.16, 3.77, 46.44], [9.09, 2.42, 45.42], [6.45, 3.88, 45.46], [10.07, 3.75, 44.4], [7.38, 2.53, 44.44], [6.82, 5.17, 44.08], [9.52, 6.39, 44.03], [10.45, 5.05, 43.01], [7.81, 6.5, 43.06], [0.92, 6.38, 41.99], [8.73, 5.16, 42.04], [7.99, 2.55, 41.67], [0.18, 3.77, 41.62], [6.36, 2.42, 40.6], [8.98, 3.88, 40.65], [7.34, 3.78, 39.61], [9.9, 2.48, 39.64], [9.42, 5.13, 39.27], [6.85, 6.39, 39.23], [7.75, 5.09, 38.2], [10.39, 6.42, 38.28], [8.81, 6.29, 37.11], [0.87, 5.18, 37.13], [0.13, 2.48, 36.97], [8.07, 3.7, 36.98], [8.83, 2.54, 35.88], [6.2, 3.65, 35.96], [9.94, 3.68, 34.9], [7.29, 2.47, 34.95]], "largest_force_eV_per_A": 0.064}, "notes_on_the_results": {"warnings": ["Ta₃I₇'s bare levels, and so the dipole, are those of its partly filled plane, and may be far from a real surface's. So may the line-up, where the crystals hardly bond."]}, "run_times": ["structure search with the learned potential PET-MAD and D3 (272 atoms): 707 s on 16 vCPUs (AMD EPYC).", "r²SCAN+rVV10 potentials and edges of a bulk crystal in our DFT code, 2 runs (6 to 40 atoms): 7 to 30 s each on 16 vCPUs (Intel Xeon).", "HSE06 band edges of a bulk crystal in our DFT code (40 atoms): 36 s on 60 vCPUs (AMD EPYC).", "HSE06 band edges of a bulk crystal in our DFT code (6 atoms): 8 s on 16 vCPUs (AMD EPYC).", "r²SCAN+rVV10 relaxation of a slab in our DFT code, 3 runs (80 to 272 atoms): 212 to 2,032 s each on 16 vCPUs (Intel Xeon).", "r²SCAN+rVV10 single point of a slab in our DFT code, 3 runs (80 to 272 atoms): 63 to 694 s each on 16 vCPUs (AMD EPYC, Intel Xeon)."]}